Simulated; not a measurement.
{"reaction": "RuO(CH3)2F2 + Al(CH3)3 → RuO(CH3)3F + Al(CH3)2F", "what": "Exchange of ligands in the gas: F on Ru changes places with CH3 on the Al of Al(CH3)3.", "about": "One reaction of two uncharged molecules in the gas. The first is a precursor for atomic layer or chemical vapour deposition, a fragment of one or the product of its earlier exchanges, and the other a co-reactant, etchant, by-product or radical that it may meet. Such reactions run where doses overlap, and are only analogues of those on a surface. The reaction was listed by rule, so the same pair may react faster in another way, and its molecules may never have been made. Each is taken as a monomer, though some, such as BH3 and many of Al's, dimerise. Formulas show which atoms are joined, and no multiple bonds.", "method": {"program": "PySCF 2.15.1, in Gaussian basis sets with density fitting. Elements beyond Kr have scalar-relativistic core potentials, and lighter ones no relativity.", "search": "The learned potential OrbMol-v2 searched each molecule's shapes, conformers and spins. It sought the path from random guesses with the bonds half made, and by drawing the free molecules together, and followed each saddle down on both sides. Isomers of one complex are taken to interconvert freely.", "structures": "The lowest few forms of each molecule and the lowest path's saddles were relaxed in ωB97X-D3(BJ), in def2-TZVP with def2-SVP on C and H. So were that path's intermediates, and the reactants' complex and the deepest one where the potential binds them by over 34 kJ/mol, in one whole spin. That functional also gave the harmonic vibrations (by finite differences), the dipoles, the Mayer bond orders and the Hirshfeld charges, whose free atoms are spherical, spin-restricted Hartree–Fock ones. A structure that is marked as repeated is ωB97X-V's instead, as are its vibrations.", "energies": "Single points on those structures in def2-TZVPD, with no counterpoise correction. ωB97M-V is the main method, and each molecule has the spin that is lowest in it. Open shells are unrestricted, and so is a singlet saddle, pair's complex or molecule with a partly filled d shell, where ωB97X-D3(BJ) finds that lower. Those states were tested for stability only in that functional, from which the others start. The d⁰ molecules of Cr, Ru and Os were tested too, unless a doubt says otherwise, but are taken as open shells only where all four functionals prefer that by 8 kJ/mol or more, since exact exchange favours it. Other singlet molecules are restricted and untested. r²SCAN has no exact exchange, and usually puts barriers too low. Spin–orbit coupling is left out, but for the levels of free O, OH and halogen atoms, which are from separate first-order PBE0 runs in our DFT code.", "CCSD(T)": "On restricted Hartree–Fock orbitals with a frozen core, in def2-TZVPP, plus MP2's change on going to def2-QZVPP. It isn't extrapolated to a complete basis. Transition metals' outer s and p shells, and the d shells of Ga to Br and In to I, are correlated in these valence bases with no counterpoise correction, which overbinds their saddles and complexes (by up to 26 kJ/mol, or 39%, in a few tests in MP2).", "thermal_terms": "Ideal gases at 1 bar, of rigid rotors with unscaled harmonic vibrations, each in one conformer. The entropy of modes under about 100 cm⁻¹ is damped by Grimme's formula. All the methods share these terms.", "rates": "Transition-state theory from the free reactants over each saddle, with Eckart's tunnelling. That is in series with their meeting, as hard spheres 5 Å across, and with the products' parting, by detailed balance with such a meeting (or for a single product, with its falling apart at kT/h). They're forward rates, in the limit of high pressure, with any complex in a steady state. An error of 10 kJ/mol changes one eightfold at 300 °C. The shared entropies' error can be tenfold too, and isn't in the spread."}, "known_errors": ["Against measurements on small molecules, ωB97M-V missed three of our five marks. Its reaction enthalpies are off by 7 kJ/mol on average (8%) in 27 cases with no transition metal, which passed, and by 20 (24%) in 14 with one, which missed. Its 16 rates of abstraction are off threefold on average, which passed. Its 12 other rates are off twentyfold, and their changes between like cases by 106%, which missed. The worst are its only two of transition metals: Ti(NMe2)4 with NH3 is ten million times too slow, for no known reason, and Fe(CO)4 with H2, which changes spin, 20,000 times too fast. Its 20 activation energies are off by 7 kJ/mol (42%), which missed. In that order CCSD(T), which lacks that Ti case, is off by 6%, 16%, elevenfold, eightfold and 21%. Four more cases have no calculated rate. Nearly all the rates are of silanes and germanes, and none is of Mo, W, Ru, Rh or Ir, nor of an exchange between centres, a silylation, an addition to an oxo or a transfer of O.", "In 47 random cases with a rate, most of them small, a separate search from other random starts gave one over ten times higher in 1 (2%), by 300,000 times, and over ten times lower in 2.", "DFT refines only the potential's lowest saddle for a stage, unless that fails. "], "molecules": {"RuO(CH3)2F2": {"spin": "singlet", "reacting_bonds": ["Ru–F 1.88 Å, order 0.74"], "charges_e": ["Ru +0.78"], "dipole_D": 0.91, "symmetry_number": 2}, "Al(CH3)3": {"spin": "singlet", "reacting_bonds": ["Al–C 1.96 Å, order 1.05"], "dipole_D": 0.01, "symmetry_number": 6}, "RuO(CH3)3F": {"spin": "singlet", "reacting_bonds": ["Ru–C 2.06 Å, order 0.98"], "charges_e": ["Ru +0.71"], "dipole_D": 2.83, "symmetry_number": 1}, "Al(CH3)2F": {"spin": "singlet", "reacting_bonds": ["Al–F 1.67 Å, order 1.06"], "charges_e": ["Al +0.65"], "dipole_D": 1.97, "symmetry_number": 2}}, "reaction_enthalpy_at_298_K_kJ_mol": {"ωB97M-V": -165.2, "PW6B95-D3(BJ)": -163.0, "PBE0-D3(BJ)": -161.4, "r²SCAN-D4": -151.4, "CCSD(T)": -175.7, "range": "24.3 kJ/mol, 15% of their mean size", "signs": "agree"}, "of_which_zero_point_kJ_mol": 5.7, "reaction_entropy_at_298_K_J_mol_K": 6.9, "ωB97M-V_reaction_free_energy_at_1_bar_kJ_mol": {"100 °C": -167.8, "200 °C": -168.6, "300 °C": -169.2, "400 °C": -169.9}, "paths": [{"whole_spin": "singlet", "tries": 64, "path": "The lowest found. A lower one may exist.", "stages": [{"repeated": "So it was repeated in ωB97X-V, which gave any structure and vibrations here.", "no_barrier": "On the potential the free reactants can fall together into the products' complex with no barrier. ωB97X-V single points at 23 places on that approach, from +12 to -283 kJ/mol over those molecules in their lowest spins (with the zero of the first run), show none over 4 kJ/mol, though one between two of them wouldn't show, and that functional and basis tend to bind more than ωB97M-V does."}], "lowest_complexes_found": [{"what": "the products' complex", "enthalpy_over_the_free_reactants_at_298_K_kJ_mol": {"ωB97M-V": -284.6, "PW6B95-D3(BJ)": -280.7, "PBE0-D3(BJ)": -264.3, "r²SCAN-D4": -267.1, "range": "20.3 kJ/mol, 7% of their mean size", "signs": "agree"}, "entropy_at_298_K_J_mol_K": -188.7, "parting": ["Ru–F 2.42 Å, order 0.21", "Al–C 3.38 Å, order 0.00"], "forming": ["Ru–C 2.06 Å, order 1.02", "Al–F 1.76 Å, order 0.71"], "other_bonds_between_the_two": ["F–Al 1.82 Å, order 0.56"], "charge_on_the_first_reactants_atoms_e": -0.03}, {"what": "the reactants' complex", "enthalpy_over_the_free_reactants_at_298_K_kJ_mol": {"ωB97M-V": -57.9, "PW6B95-D3(BJ)": -56.6, "PBE0-D3(BJ)": -51.1, "r²SCAN-D4": -55.5, "range": "6.8 kJ/mol, 12% of their mean size", "signs": "agree"}, "entropy_at_298_K_J_mol_K": -172.9, "parting": ["Ru–F 1.98 Å, order 0.47", "Al–C 1.98 Å, order 0.99"], "forming": ["Ru–C 3.32 Å, order 0.06", "Al–F 1.93 Å, order 0.36"], "charge_on_the_first_reactants_atoms_e": 0.3}]}], "rates": {"no_saddle": "The methods enter only by the reaction's free energy, so their agreement says nothing of the rate's error.", "°C": [100, 200, 300, 400], "log10_rate_constant_cm3_per_molecule_and_s": {"hard spheres": [-9.5, -9.5, -9.4, -9.4]}, "ωB97M-V_log10_chance_per_collision": [0.0, 0.0, 0.0, 0.0], "ωB97M-V_limited_at_300_°C_by": "the reactants' meeting, so this is only a ceiling, and the need to line up can make the real rate far lower"}, "run_times": ["search over shapes, conformers and spins, with the learned potential OrbMol-v2, 4 runs (10 to 15 atoms): 19 to 44 s each on 4 vCPUs (AMD EPYC).", "ωB97X-D3(BJ) relaxations and vibrations, and single points in four functionals, in PySCF, 2 runs (12 to 15 atoms): 476 to 1,272 s each on 8 vCPUs (AMD EPYC).", "ωB97X-D3(BJ) relaxations and vibrations, and single points in four functionals, in PySCF, 2 runs (10 to 13 atoms): 127 to 320 s each on 4 vCPUs (AMD EPYC).", "search for a reaction's path, with the learned potential OrbMol-v2 (25 atoms): 425 s on 16 vCPUs (Intel Xeon).", "ωB97X-D3(BJ) single points along a path, and a saddle search from its top, in PySCF (25 atoms): 9,041 s on 16 vCPUs (AMD EPYC).", "ωB97X-V single points along a path, in PySCF (25 atoms): 3,752 s on 32 vCPUs (AMD EPYC).", "ωB97X-D3(BJ) relaxation of a complex, its vibrations, and single points in four functionals, in PySCF, 2 runs (25 atoms): 2,527 to 3,327 s each on 16 vCPUs (AMD EPYC).", "CCSD(T) in a triple-zeta basis, and MP2 in that and a quadruple-zeta one, in PySCF, 2 runs (12 to 15 atoms): 1,304 to 1,523 s each on 16 vCPUs (AMD EPYC, Intel Xeon).", "CCSD(T) in a triple-zeta basis, and MP2 in that and a quadruple-zeta one, in PySCF, 2 runs (10 to 13 atoms): 176 to 398 s each on 8 vCPUs (AMD EPYC)."]}